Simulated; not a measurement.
{"formula": "InSiTe", "space_group": "R-3m", "property": "pair of antisites", "of": {"defect": "In and Si on each other's sites", "charge": 0}, "method": {"name": "r²SCAN+rVV10 supercell, relaxed in a fixed cell", "program": "dft", "known_error": "It wasn't checked against measurement; in our tests larger cells changed it by up to 0.52 eV, and may change it by more where the two atoms aren't neighbours or leave their sites."}, "notes": ["Two nearby atoms of unlike elements, from among In, Si and Te, were exchanged in a supercell of 60 atoms that repeats every 10.9 Å, and all atoms were relaxed in the fixed cell.", "Only the neutral defect was calculated, though in a crystal with a gap a charged one may cost less.", "The values leave out spin–orbit coupling.", "The remaining notes are on the crystal's structure and ground state.", "Without spin–orbit coupling, a narrow gap in r²SCAN+rVV10 of a compound of Sb, Te, Hg or Tl can be too wide as well as too narrow.", "With spin–orbit coupling a gap in r²SCAN+rVV10 is usually too narrow, so it needn't be nearer the real one than the gap without."], "caution": "The crystal's structure or ground state is in some doubt; see the notes after the results.", "values": {"energy_to_exchange_two_nearby_atoms_eV": 0.27}, "structure": {"cell": {"a": 4.104, "c": 36.788}, "sites": [["In", "6c", 0, 0, 0.2463], ["Si", "6c", 0, 0, 0.1761], ["Te", "6c", 0, 0, 0.3799]], "relaxed_in": "r²SCAN+rVV10", "starting_structure": "a guess, made by putting other elements into a structure that a learned potential had relaxed, and scaling its cell"}, "ground_state": {"method": "r²SCAN+rVV10", "program": "dft", "energy_above_hull_meV_per_atom": 100, "magnetic_order": "none"}, "notes_on_the_results": {"notes": ["The cheapest pair is In–Si (2.58 Å), whose exchange takes 0.27 eV.", "The mean distance to the atoms that were nearest to each site goes from 2.74 to 2.58 Å with Si on In's site (1 In and 3 Te) and from 2.50 to 2.64 Å with In on Si's site (4 Si).", "The crystal's gap in r²SCAN+rVV10 is 0.61 eV, and the swap leaves no level deep in it, and no free electrons or holes.", "A learned potential (PET-OMat) gave DFT its first guess, and found no other low minimum by pushing the atoms around this pair, leaving aside any in which it goes back. Further pairs were relaxed only with that potential, which puts In–Te (2.80 Å), Si–Te (4.71 Å) and Si–Te (5.32 Å) higher, though it can misrank them.", "The remaining notes are on the crystal's structure and ground state.", "The crystal's relaxation moved far from the starting structure."]}, "run_times": {"this_property": ["The learned potential PET-OMat, relaxations of a supercell with an antisite pair (60 atoms, 4 defect positions): 25 s on 16 vCPUs (AMD EPYC).", "r²SCAN+rVV10 relaxation in a fixed cell, 2 runs (60 atoms, 8 k-points): 53 s (5 steps) and 70 s (4 steps) on 16 vCPUs (Intel Xeon).", "r²SCAN+rVV10 single point, 3 runs (60 atoms): from 1.7 min (8 k-points, spin-polarised) to 3.9 min (36 k-points) on 16 vCPUs (Intel Xeon), summing to 7.3 min.", "r²SCAN+rVV10 single point, 2 runs (6 atoms): 14 s (80 k-points) and 40 s (360 k-points) on 4 vCPUs (Intel Xeon).", "Together these used 2.7 vCPU-hours.", "Its runs, timed or not, include those on the perfect crystal."]}}